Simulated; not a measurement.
{"material": "P31c Si₃N₄(10-10) on P4/nmm SnO(001)", "family": "junctions of semiconductors and insulators", "design": {"substrate": "SnO", "film": "Si3N4 P31c", "fit": 1}, "method": "One abrupt interface between two stoichiometric slabs in vacuum, at 0 K, with the film strained to the substrate. Indices are on the axes of each space group's standard setting. Each crystal was relaxed beforehand in r²SCAN+rVV10 in VASP. The learned potential PET-MAD ranked its faces and endings, and with D3 chose the arrangement, and but for magnetic metals and some other magnets set the film's thinning and inner displacements and each slab's far face, which DFT holds as they are. r²SCAN+rVV10 in our DFT code (PAW, 480 eV, dipole correction) relaxed up to 6 Å on each side of the interface, and the same atoms of each slab alone, for up to three pairs of endings. The values are those of the pair with the highest work of separation less the cost of its two cuts, which is the potential's less what the bare slabs gain in DFT. Band edges are those of the unstrained bulk crystals in HSE06, plus any spin–orbit shift from r²SCAN in VASP, lined up by the atoms' potentials in each slab's middle, and followed to the interface along any field there.", "check_against_measurements": {"summary": "The valence offsets were compared with published measurements on 103 pairs, whatever face was measured, and the conduction offsets on 40, many of them derived from measured gaps. They were 0.91 and 0.93 eV off (root mean square). Half of the valence offsets were within 0.38 eV, but 19 missed by over 1 eV, and the worst by 3.9 eV. Sorted afterwards, those with a face that is said to be made neutral by a partly filled plane, or with a warning of a field, did no better than predicting no change, and those with a gap of over 6 eV were about 1.2 eV off. The work and the dipole are unchecked. About a fifth of the library was added after this comparison: most of its magnets, ordered alloys and semimetals, every crystal of over 24 atoms, and those with Pr, Nd or a noble gas.", "properties": {"valence offset": {"bar": "missed, with a mean error in a change of 0.92 eV, against a bar of 0.35 and 1.76 for predicting no change", "least_change_taken_as_resolved": "0.95 eV"}, "conduction offset": {"bar": "missed, with a mean error in a change of 0.70 eV, against a bar of 0.35 and 1.42 for predicting no change", "least_change_taken_as_resolved": "0.95 eV"}}}, "warnings": ["Only those faces of Si₃N₄ that have small cells were tried, so it may have one of lower energy.", "Nothing tests how far the two crystals would react in time, or whether this interface could be grown. Other faces, endings or oxygen contents can give very different values."], "caution": "Some of these results are doubtful; see the notes after them.", "substrate": {"formula": "SnO", "space_group": "P4/nmm", "lattice_lengths_A": [3.797, 3.797, 4.771], "face": "(001)", "cells_in_the_ending": 1, "outer_planes_before_relaxing": "Sn, O₂ at 1.2 Å, Sn at 2.3 Å", "on_the_relaxed_bare_face": "each element's outermost atom lies at a depth of 0.0 Å for Sn and 1.2 Å for O", "hse06_gap_eV": 0.24, "r2scan_rvv10_gap_without_spin_orbit_coupling_eV": -0.01, "spin_orbit_coupling_included": true, "bare_ionisation_energy_eV": 4.36, "bare_electron_affinity_eV": 4.12}, "film": {"formula": "Si3N4", "space_group": "P31c", "lattice_lengths_A": [7.744, 7.744, 5.614], "face": "(10-10)", "cells_in_the_ending": 1, "outer_planes_before_relaxing": "Si, SiN at 0.7 Å, N₄ at 1.2 Å, Si at 1.7 Å (the cut goes through a plane of Si₂, and leaves it partly filled, with Si)", "on_the_relaxed_bare_face": "each element's outermost atom lies at a depth of 0.0 Å for Si and 0.1 Å for N", "note": "The lattice lengths are the unstrained crystal's, and the bare levels the strained film's.", "hse06_gap_eV": 6.14, "r2scan_rvv10_gap_without_spin_orbit_coupling_eV": 5.31, "spin_orbit_coupling_included": false, "bare_ionisation_energy_eV": 6.67, "bare_electron_affinity_eV": 0.53}, "fit": "2 cells of Si₃N₄(10-10) on 6 of SnO(001), with [1-210] along [100], in 86.5 Å² and 288 atoms; the film is strained by +1.5% and −1.9% in the plane and +0.2% along its normal", "values": {"valence_offset_eV": -1.77, "conduction_offset_eV": 4.13, "work_of_separation_J_per_m2": 0.97, "shortest_distance_across_A": 2.07, "interface_dipole_eV": 0.53, "alignment": "straddling (type I), with the lower conduction edge in SnO and the higher valence edge in SnO"}, "standard_errors": {}, "definitions": {"valence_offset_eV": "The film's valence edge less the substrate's.", "conduction_offset_eV": "The film's conduction edge less the substrate's.", "work_of_separation_J_per_m2": "The energy to part the interface into two relaxed slabs, with the film still strained.", "shortest_distance_across_A": "The shortest distance between an atom of the substrate and one of the film.", "interface_dipole_eV": "How far joining raises the film's levels against the substrate's, from where a common vacuum level puts them."}, "search": ["the learned potential PET-MAD, with D3's dispersion, relaxed 32 placings of 2 pairs of endings, and has a work of separation of 1.03 J/m² for this one", "SnO ends, before relaxing and in one cell of its face, in Sn, O₂ at 1.2 Å, Sn at 2.3 Å", "Si₃N₄ ends, before relaxing and in one cell of its face, in Si, SiN at 0.7 Å, N₄ at 1.2 Å, Si at 1.7 Å (the cut goes through a plane of Si₂, and leaves it partly filled, with Si)"], "other_endings": ["in the same DFT with Si₃N₄ ending in N₂, Si₂N at 0.5 Å, Si at 1.1 Å, Si at 1.7 Å (the cut goes through a plane of N₄, and leaves it partly filled, with N₂), which ranks 0.31 J/m² behind: valence offset −2.18 eV, conduction offset +3.72 eV, dipole +1.87 eV and work of separation 0.85 J/m², with a bare ionisation energy of 8.41 eV for Si₃N₄ and N–Sn nearest across (its joined cell's furthest atom, of Sn, moved 1.41 Å; less sure, for a rearranged joined cell, a rearranged bare slab and the start of a reaction or of mixing)"], "bonding": "shortest distance across 2.07 Å (N–Sn, the film's atom first); contacts within 1.17 times their covalent radii and 0.7 Å of both atoms' shortest: N–Sn 2.3 per nm² at 2.07–2.13 Å, Si–Sn 3.5 per nm² at 2.57–2.73 Å", "structure": {"cell_A": [[7.594, 0.0, 0.0], [0.0, 11.392, 0.0], [0.0, 0.0, 57.6]], "symbols": "Sn O O Sn Sn O O Sn Sn O O Sn Sn O O Sn Sn O O Sn Sn O O Sn Sn O O Sn Sn O O Sn Sn O O Sn Sn O O Sn Sn O O Sn Sn O O Sn Sn O O Sn Sn O O Sn Sn O O Sn Sn O O Sn Sn O O Sn Sn O O Sn Sn O O Sn Sn O O Sn Sn O O Sn Sn O O Sn Sn O O Sn Sn O O Sn Sn O O Sn Sn O O Sn Sn O O Sn Sn O O Sn Sn O O Sn Sn O O Sn Si Si N N N N N Si Si Si Si N N N N N N Si Si Si Si N N N N N Si Si Si Si N N N N N Si Si Si Si N N N N N N Si Si Si Si N N N N N Si Si Si Si N N N N N Si Si Si Si N N N N N N Si Si Si Si N N N N N Si Si Si Si N N N N N Si Si Si Si N N N N N N Si Si Si Si N N N N N Si Si Si Si N N N N N Si Si Si Si N N N N N N Si Si Si Si N N N N N Si Si Si Si N N N N N Si Si Si Si N N N N N N Si Si Si Si N N N N N Si Si", "substrate_atoms": 120, "positions_from_the_learned_potential_A": [[7.59, 1.9, 7.18], [7.59, 0.0, 8.34], [1.89, 1.9, 8.34], [1.89, 0.0, 9.5], [0.0, 1.9, 12.09], [0.0, 0.0, 13.24], [1.9, 1.9, 13.24], [1.9, 0.0, 14.39], [0.0, 1.9, 16.86], [0.0, 0.0, 18.01], [1.9, 1.9, 18.01], [1.9, 0.0, 19.16], [0.0, 1.9, 21.63], [0.0, 0.0, 22.78], [1.9, 1.9, 22.78], [1.9, 0.0, 23.93], [0.17, 1.85, 26.88], [7.5, 0.55, 28.49], [2.06, 1.95, 27.89], [1.84, 0.02, 29.24], [7.59, 5.7, 7.18], [7.59, 3.8, 8.34], [1.89, 5.7, 8.34], [1.89, 3.8, 9.5], [0.0, 5.7, 12.09], [0.0, 3.8, 13.24], [1.9, 5.7, 13.24], [1.9, 3.8, 14.39], [0.0, 5.7, 16.86], [0.0, 3.8, 18.01], [1.9, 5.7, 18.01], [1.9, 3.8, 19.16], [0.0, 5.7, 21.63], [0.0, 3.8, 22.78], [1.9, 5.7, 22.78], [1.9, 3.8, 23.93], [0.03, 5.64, 26.52], [7.46, 3.56, 28.05], [1.79, 5.45, 27.6], [1.91, 3.9, 29.04], [7.59, 9.5, 7.18], [7.59, 7.6, 8.34], [1.89, 9.5, 8.34], [1.89, 7.6, 9.5], [0.0, 9.49, 12.09], [0.0, 7.59, 13.24], [1.9, 9.49, 13.24], [1.9, 7.59, 14.39], [0.0, 9.49, 16.86], [0.0, 7.59, 18.01], [1.9, 9.49, 18.01], [1.9, 7.59, 19.16], [0.0, 9.49, 21.63], [0.0, 7.59, 22.78], [1.9, 9.49, 22.78], [1.9, 7.59, 23.93], [0.15, 9.46, 26.37], [7.59, 7.6, 27.22], [1.73, 9.87, 27.65], [2.16, 7.33, 30.46], [3.79, 1.9, 7.18], [3.79, 0.0, 8.34], [5.69, 1.9, 8.34], [5.69, 0.0, 9.5], [3.8, 1.9, 12.09], [3.8, 0.0, 13.24], [5.7, 1.9, 13.24], [5.7, 0.0, 14.39], [3.8, 1.9, 16.86], [3.8, 0.0, 18.01], [5.7, 1.9, 18.01], [5.7, 0.0, 19.16], [3.8, 1.9, 21.63], [3.8, 0.0, 22.78], [5.7, 1.9, 22.78], [5.7, 0.0, 23.93], [3.88, 1.9, 26.8], [3.98, 11.25, 27.68], [5.18, 1.91, 28.51], [5.63, 11.29, 28.87], [3.79, 5.7, 7.18], [3.79, 3.8, 8.34], [5.69, 5.7, 8.34], [5.69, 3.8, 9.5], [3.8, 5.7, 12.09], [3.8, 3.8, 13.24], [5.7, 5.7, 13.24], [5.7, 3.8, 14.39], [3.8, 5.7, 16.86], [3.8, 3.8, 18.01], [5.7, 5.7, 18.01], [5.7, 3.8, 19.16], [3.8, 5.7, 21.63], [3.8, 3.8, 22.78], [5.7, 5.7, 22.78], [5.7, 3.8, 23.93], [3.7, 5.91, 26.78], [3.92, 4.03, 27.8], [5.97, 5.76, 27.96], [5.63, 3.91, 28.89], [3.79, 9.5, 7.18], [3.79, 7.6, 8.34], [5.69, 9.5, 8.34], [5.69, 7.6, 9.5], [3.8, 9.49, 12.09], [3.8, 7.59, 13.24], [5.7, 9.49, 13.24], [5.7, 7.59, 14.39], [3.8, 9.49, 16.86], [3.8, 7.59, 18.01], [5.7, 9.49, 18.01], [5.7, 7.59, 19.16], [3.8, 9.49, 21.63], [3.8, 7.59, 22.78], [5.7, 9.49, 22.78], [5.7, 7.59, 23.93], [3.58, 9.43, 26.71], [4.16, 7.76, 27.99], [6.16, 9.64, 27.77], [6.11, 7.74, 28.65], [5.27, 1.94, 50.42], [6.8, 10.36, 49.83], [5.54, 9.29, 50.3], [6.13, 0.62, 49.96], [0.7, 9.89, 50.16], [3.66, 7.75, 49.92], [3.13, 10.67, 49.56], [4.07, 9.36, 49.31], [3.23, 0.79, 48.82], [6.1, 0.75, 48.14], [1.53, 10.38, 48.81], [1.69, 0.68, 48.12], [6.81, 10.61, 47.99], [4.52, 9.27, 47.65], [4.49, 0.8, 47.63], [6.91, 7.84, 47.65], [1.8, 9.16, 47.51], [0.98, 1.95, 47.19], [6.13, 9.3, 47.12], [3.23, 9.32, 46.55], [4.18, 0.79, 45.97], [3.34, 7.91, 45.54], [3.3, 10.74, 45.57], [0.75, 1.66, 45.47], [6.2, 9.24, 45.39], [5.67, 0.69, 45.09], [6.78, 1.99, 44.81], [2.07, 1.99, 44.42], [5.87, 10.54, 44.28], [2.98, 10.54, 43.88], [1.88, 9.23, 43.61], [2.4, 0.69, 43.3], [4.54, 10.21, 43.23], [7.13, 7.91, 43.12], [7.13, 10.76, 43.11], [0.42, 9.34, 42.68], [7.04, 0.8, 42.13], [2.34, 0.81, 41.57], [4.76, 10.52, 41.54], [5.53, 0.68, 41.29], [3.13, 10.75, 41.01], [0.73, 9.34, 40.99], [0.72, 0.8, 40.99], [3.13, 7.9, 40.97], [5.53, 9.22, 40.68], [4.76, 1.98, 40.43], [2.34, 9.35, 40.41], [7.04, 9.34, 39.85], [0.41, 0.8, 39.29], [7.13, 7.91, 38.87], [7.13, 10.75, 38.85], [4.54, 1.66, 38.74], [2.4, 9.24, 38.67], [1.87, 0.69, 38.36], [2.98, 1.99, 38.09], [5.87, 1.99, 37.69], [2.07, 10.54, 37.56], [6.78, 10.54, 37.16], [5.67, 9.23, 36.89], [6.24, 0.71, 36.58], [0.76, 10.23, 36.48], [3.31, 7.9, 36.4], [3.34, 10.75, 36.42], [4.2, 9.34, 35.97], [3.24, 0.78, 35.43], [6.16, 0.77, 34.85], [0.99, 10.54, 34.77], [1.82, 0.64, 34.45], [6.93, 10.71, 34.28], [4.52, 9.3, 34.29], [4.54, 0.73, 34.36], [6.98, 7.87, 34.23], [1.73, 9.24, 33.86], [1.54, 1.88, 33.16], [6.14, 9.29, 33.74], [3.27, 9.29, 33.07], [4.1, 0.79, 32.7], [3.31, 7.83, 32.19], [3.64, 10.62, 32.04], [0.7, 1.47, 31.77], [6.1, 9.21, 31.96], [5.56, 0.77, 31.8], [6.78, 1.87, 32.2], [5.24, 10.54, 31.29], [5.27, 7.64, 50.42], [6.8, 4.67, 49.83], [5.54, 3.59, 50.3], [6.13, 6.32, 49.96], [0.7, 4.2, 50.16], [3.66, 2.05, 49.92], [3.13, 4.97, 49.56], [4.07, 3.66, 49.31], [3.23, 6.48, 48.82], [6.1, 6.44, 48.14], [1.53, 4.68, 48.81], [1.69, 6.38, 48.12], [6.81, 4.91, 47.99], [4.52, 3.58, 47.65], [4.49, 6.5, 47.63], [6.91, 2.15, 47.65], [1.8, 3.47, 47.51], [0.98, 7.64, 47.19], [6.13, 3.6, 47.12], [3.23, 3.62, 46.55], [4.18, 6.48, 45.97], [3.34, 2.21, 45.54], [3.3, 5.04, 45.57], [0.75, 7.36, 45.47], [6.2, 3.54, 45.39], [5.67, 6.38, 45.09], [6.78, 7.69, 44.81], [2.07, 7.69, 44.42], [5.87, 4.84, 44.28], [2.98, 4.84, 43.88], [1.88, 3.53, 43.61], [2.4, 6.39, 43.3], [4.54, 4.51, 43.23], [7.13, 2.21, 43.12], [7.13, 5.06, 43.11], [0.42, 3.64, 42.68], [7.04, 6.5, 42.13], [2.34, 6.5, 41.57], [4.76, 4.83, 41.54], [5.53, 6.38, 41.29], [3.13, 5.05, 41.01], [0.73, 3.65, 40.99], [0.72, 6.5, 40.99], [3.13, 2.21, 40.97], [5.53, 3.53, 40.68], [4.76, 7.67, 40.43], [2.34, 3.65, 40.41], [7.04, 3.65, 39.85], [0.41, 6.49, 39.29], [7.13, 2.21, 38.87], [7.13, 5.05, 38.85], [4.54, 7.36, 38.74], [2.4, 3.54, 38.67], [1.87, 6.38, 38.36], [2.98, 7.69, 38.09], [5.87, 7.69, 37.69], [2.07, 4.84, 37.56], [6.78, 4.84, 37.16], [5.67, 3.53, 36.89], [6.21, 6.4, 36.6], [0.75, 4.52, 36.49], [3.3, 2.21, 36.41], [3.33, 5.08, 36.4], [4.19, 3.65, 36.0], [3.23, 6.5, 35.4], [6.17, 6.49, 34.87], [0.99, 4.8, 34.78], [1.76, 6.37, 34.47], [6.93, 5.04, 34.34], [4.51, 3.68, 34.35], [4.55, 6.5, 34.3], [6.86, 2.1, 34.04], [1.72, 3.58, 33.83], [0.99, 7.67, 33.57], [6.12, 3.64, 33.84], [3.28, 3.66, 33.13], [4.22, 6.49, 32.62], [3.15, 2.12, 32.43], [3.7, 4.93, 32.02], [0.64, 7.41, 31.87], [6.15, 3.5, 32.11], [5.64, 6.36, 31.64], [6.66, 7.69, 31.3], [5.31, 4.7, 31.29]], "relaxed_positions_A": [[7.59, 1.9, 7.18], [7.59, 0.0, 8.34], [1.89, 1.9, 8.34], [1.89, 0.0, 9.5], [0.0, 1.9, 12.09], [0.0, 0.0, 13.24], [1.9, 1.9, 13.24], [1.9, 0.0, 14.39], [0.0, 1.9, 16.86], [0.0, 0.0, 18.01], [1.9, 1.9, 18.01], [1.9, 0.0, 19.16], [0.0, 1.9, 21.63], [0.0, 0.0, 22.78], [1.9, 1.9, 22.78], [1.9, 0.0, 23.93], [0.16, 1.84, 26.87], [7.49, 0.51, 28.46], [2.05, 1.94, 27.9], [1.82, 0.01, 29.22], [7.59, 5.7, 7.18], [7.59, 3.8, 8.34], [1.89, 5.7, 8.34], [1.89, 3.8, 9.5], [0.0, 5.7, 12.09], [0.0, 3.8, 13.24], [1.9, 5.7, 13.24], [1.9, 3.8, 14.39], [0.0, 5.7, 16.86], [0.0, 3.8, 18.01], [1.9, 5.7, 18.01], [1.9, 3.8, 19.16], [0.0, 5.7, 21.63], [0.0, 3.8, 22.78], [1.9, 5.7, 22.78], [1.9, 3.8, 23.93], [0.02, 5.68, 26.43], [7.46, 3.55, 28.03], [1.76, 5.45, 27.52], [1.88, 3.93, 28.99], [7.59, 9.5, 7.18], [7.59, 7.6, 8.34], [1.89, 9.5, 8.34], [1.89, 7.6, 9.5], [0.0, 9.49, 12.09], [0.0, 7.59, 13.24], [1.9, 9.49, 13.24], [1.9, 7.59, 14.39], [0.0, 9.49, 16.86], [0.0, 7.59, 18.01], [1.9, 9.49, 18.01], [1.9, 7.59, 19.16], [0.0, 9.49, 21.63], [0.0, 7.59, 22.78], [1.9, 9.49, 22.78], [1.9, 7.59, 23.93], [0.13, 9.48, 26.35], [7.58, 7.61, 27.2], [1.71, 9.87, 27.63], [2.2, 7.24, 30.47], [3.79, 1.9, 7.18], [3.79, 0.0, 8.34], [5.69, 1.9, 8.34], [5.69, 0.0, 9.5], [3.8, 1.9, 12.09], [3.8, 0.0, 13.24], [5.7, 1.9, 13.24], [5.7, 0.0, 14.39], [3.8, 1.9, 16.86], [3.8, 0.0, 18.01], [5.7, 1.9, 18.01], [5.7, 0.0, 19.16], [3.8, 1.9, 21.63], [3.8, 0.0, 22.78], [5.7, 1.9, 22.78], [5.7, 0.0, 23.93], [3.84, 1.88, 26.75], [3.96, 11.25, 27.64], [5.22, 1.92, 28.39], [5.6, 11.29, 28.85], [3.79, 5.7, 7.18], [3.79, 3.8, 8.34], [5.69, 5.7, 8.34], [5.69, 3.8, 9.5], [3.8, 5.7, 12.09], [3.8, 3.8, 13.24], [5.7, 5.7, 13.24], [5.7, 3.8, 14.39], [3.8, 5.7, 16.86], [3.8, 3.8, 18.01], [5.7, 5.7, 18.01], [5.7, 3.8, 19.16], [3.8, 5.7, 21.63], [3.8, 3.8, 22.78], [5.7, 5.7, 22.78], [5.7, 3.8, 23.93], [3.67, 5.91, 26.71], [3.89, 4.05, 27.77], [5.99, 5.74, 27.9], [5.62, 3.92, 28.84], [3.79, 9.5, 7.18], [3.79, 7.6, 8.34], [5.69, 9.5, 8.34], [5.69, 7.6, 9.5], [3.8, 9.49, 12.09], [3.8, 7.59, 13.24], [5.7, 9.49, 13.24], [5.7, 7.59, 14.39], [3.8, 9.49, 16.86], [3.8, 7.59, 18.01], [5.7, 9.49, 18.01], [5.7, 7.59, 19.16], [3.8, 9.49, 21.63], [3.8, 7.59, 22.78], [5.7, 9.49, 22.78], [5.7, 7.59, 23.93], [3.55, 9.42, 26.68], [4.14, 7.73, 27.95], [6.11, 9.64, 27.72], [6.1, 7.73, 28.62], [5.28, 1.94, 50.42], [6.81, 10.36, 49.83], [5.55, 9.29, 50.29], [6.13, 0.63, 49.95], [0.7, 9.89, 50.16], [3.66, 7.75, 49.92], [3.13, 10.67, 49.56], [4.08, 9.36, 49.31], [3.24, 0.79, 48.82], [6.11, 0.75, 48.13], [1.53, 10.38, 48.8], [1.69, 0.69, 48.12], [6.82, 10.61, 47.99], [4.52, 9.28, 47.65], [4.49, 0.81, 47.63], [6.92, 7.84, 47.65], [1.8, 9.17, 47.5], [0.98, 1.95, 47.19], [6.14, 9.3, 47.12], [3.23, 9.32, 46.55], [4.19, 0.79, 45.97], [3.34, 7.91, 45.54], [3.31, 10.74, 45.56], [0.75, 1.66, 45.47], [6.2, 9.24, 45.39], [5.67, 0.69, 45.08], [6.78, 2.0, 44.81], [2.08, 1.99, 44.41], [5.88, 10.54, 44.28], [2.99, 10.54, 43.88], [1.88, 9.23, 43.61], [2.41, 0.7, 43.3], [4.55, 10.21, 43.23], [7.13, 7.91, 43.12], [7.14, 10.76, 43.1], [0.42, 9.34, 42.68], [7.04, 0.8, 42.13], [2.34, 0.81, 41.56], [4.77, 10.53, 41.54], [5.54, 0.68, 41.29], [3.14, 10.75, 41.01], [0.73, 9.35, 40.98], [0.73, 0.8, 40.99], [3.14, 7.91, 40.96], [5.54, 9.23, 40.68], [4.76, 1.98, 40.43], [2.35, 9.35, 40.4], [7.04, 9.35, 39.84], [0.42, 0.8, 39.29], [7.13, 7.91, 38.87], [7.14, 10.75, 38.85], [4.55, 1.66, 38.74], [2.41, 9.24, 38.67], [1.88, 0.69, 38.36], [2.99, 2.0, 38.09], [5.88, 1.99, 37.69], [2.08, 10.54, 37.56], [6.79, 10.54, 37.16], [5.68, 9.23, 36.89], [6.24, 0.72, 36.57], [0.76, 10.24, 36.47], [3.32, 7.9, 36.4], [3.35, 10.75, 36.41], [4.21, 9.33, 35.96], [3.24, 0.79, 35.42], [6.17, 0.77, 34.83], [0.99, 10.54, 34.76], [1.83, 0.65, 34.42], [6.94, 10.71, 34.27], [4.52, 9.29, 34.28], [4.54, 0.74, 34.35], [6.98, 7.86, 34.2], [1.74, 9.24, 33.85], [1.55, 1.89, 33.15], [6.14, 9.29, 33.73], [3.28, 9.29, 33.06], [4.11, 0.8, 32.68], [3.33, 7.83, 32.17], [3.67, 10.62, 32.04], [0.71, 1.47, 31.75], [6.1, 9.22, 31.94], [5.57, 0.78, 31.76], [6.79, 1.87, 32.18], [5.24, 10.55, 31.28], [5.28, 7.64, 50.42], [6.81, 4.67, 49.83], [5.55, 3.59, 50.29], [6.13, 6.32, 49.95], [0.7, 4.2, 50.16], [3.66, 2.05, 49.92], [3.13, 4.98, 49.56], [4.08, 3.67, 49.31], [3.24, 6.48, 48.82], [6.11, 6.44, 48.13], [1.53, 4.69, 48.8], [1.69, 6.38, 48.12], [6.82, 4.92, 47.99], [4.52, 3.58, 47.65], [4.49, 6.5, 47.63], [6.92, 2.15, 47.65], [1.8, 3.47, 47.5], [0.98, 7.65, 47.19], [6.14, 3.61, 47.12], [3.23, 3.62, 46.55], [4.19, 6.49, 45.97], [3.34, 2.22, 45.54], [3.31, 5.05, 45.56], [0.75, 7.36, 45.47], [6.2, 3.55, 45.39], [5.67, 6.38, 45.08], [6.78, 7.69, 44.81], [2.08, 7.69, 44.41], [5.88, 4.84, 44.28], [2.99, 4.85, 43.88], [1.88, 3.54, 43.61], [2.41, 6.39, 43.3], [4.55, 4.51, 43.23], [7.13, 2.21, 43.12], [7.14, 5.06, 43.1], [0.42, 3.65, 42.68], [7.04, 6.5, 42.13], [2.34, 6.5, 41.56], [4.77, 4.83, 41.54], [5.54, 6.38, 41.29], [3.14, 5.06, 41.01], [0.73, 3.65, 40.98], [0.73, 6.5, 40.99], [3.14, 2.21, 40.96], [5.54, 3.53, 40.68], [4.76, 7.68, 40.43], [2.35, 3.65, 40.4], [7.04, 3.65, 39.84], [0.42, 6.49, 39.29], [7.13, 2.21, 38.87], [7.14, 5.06, 38.85], [4.55, 7.36, 38.74], [2.41, 3.55, 38.67], [1.88, 6.38, 38.36], [2.99, 7.69, 38.09], [5.88, 7.69, 37.69], [2.08, 4.84, 37.56], [6.79, 4.85, 37.16], [5.68, 3.54, 36.89], [6.22, 6.4, 36.59], [0.76, 4.53, 36.49], [3.31, 2.21, 36.41], [3.33, 5.08, 36.39], [4.19, 3.65, 35.99], [3.24, 6.5, 35.39], [6.18, 6.5, 34.86], [1.0, 4.8, 34.77], [1.77, 6.36, 34.46], [6.94, 5.04, 34.33], [4.52, 3.68, 34.34], [4.56, 6.5, 34.3], [6.87, 2.1, 34.01], [1.73, 3.58, 33.82], [1.0, 7.68, 33.56], [6.13, 3.65, 33.82], [3.3, 3.67, 33.11], [4.24, 6.5, 32.62], [3.16, 2.13, 32.41], [3.72, 4.94, 32.01], [0.66, 7.42, 31.85], [6.16, 3.51, 32.08], [5.67, 6.37, 31.61], [6.68, 7.71, 31.29], [5.31, 4.7, 31.27]], "largest_force_eV_per_A": 0.065}, "notes_on_the_results": {"warnings": ["r²SCAN all but closes SnO's gap, so its edges are less sure.", "Alone, the slab of Si₃N₄ has states deep in its gap, as a face that isn't fully reconstructed does. Its bare levels, the dipole and the work may therefore be far from a real surface's, and so may the line-up where the crystals hardly bond.", "The joined cell has rearranged, moving an atom of Sn in SnO by 1.8 Å, and another search could end elsewhere.", "The crystals have begun to react or mix, and the values include that. These atoms have lost at least half of their shortest bonds to their own crystal, and are bonded to the other: 1 Sn of SnO (from O to N)."]}, "run_times": ["structure search with the learned potential PET-MAD and D3 (288 atoms): 913 s on 16 vCPUs (Intel Xeon).", "r²SCAN+rVV10 potentials and edges of a bulk crystal in our DFT code, 2 runs (4 to 28 atoms): 7 to 8 s each on 16 vCPUs (AMD EPYC, Intel Xeon).", "HSE06 band edges of a bulk crystal in our DFT code, 2 runs (4 to 28 atoms): 8 to 12 s each on 16 vCPUs (AMD EPYC).", "r²SCAN+rVV10 relaxation of a slab in our DFT code, 5 runs (120 to 288 atoms): 110 to 1,234 s each on 16 vCPUs (AMD EPYC).", "r²SCAN+rVV10 single point of a slab in our DFT code, 5 runs (120 to 288 atoms): 65 to 460 s each on 16 vCPUs (AMD EPYC, Intel Xeon)."]}